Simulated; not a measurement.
{"title": "Ordered monolayers of R–SH (R = 11-aminoundecyl) on bare Rh(111)", "method": "Plane-wave PAW DFT in VASP 6.6.1, at 0 K with no vibrations. rev-vdW-DF2 relaxed the structures, and r²SCAN+rVV10, optB88-vdW and BEEF-vdW are single points on those. The three vdW-DFs use VASP's recommended PAW datasets at 500 eV, and r²SCAN+rVV10 harder ones at 600 eV. The single points have real-space projectors, a dipole correction and on a metal a finer mesh of k-points than the relaxations. Smearing is Gaussian, of 0.15 eV on a metal and otherwise 0.03, and energies are extrapolated to none. At each density, rigid molecules with extended chains were packed from random starts, the learned potential PET-MAD-S with D3 relaxed and varied the best of those, and DFT relaxed the lowest few. The free molecule is the lowest of up to four conformers, with its chain extended.", "known_errors": "This kind of calculation missed our marks against measured monolayers, each of which was compared at its measured density, or else at the one with the lowest energy per molecule. For 33 layers the change of work function was off by 0.5 to 0.6 eV (69 to 87%, by the functional), mostly too negative, which is about as poor as guessing one value. Only 8 of those were measured from a clean face, and there rev-vdW-DF2 was off by 0.4 eV (56%). The tilts of 22 were off by 23° (109%), mostly too large. The thicknesses of 13 were off by 18%, and the densities of 18 by 19%, both mostly too small. The energies are unchecked. A second, harder search of 55 random layers found a packing over 0.1 eV lower for 3 of them, by up to 0.3 eV (16%). It moved their changes of work function, which depend strongly on the packing, by about 0.14 eV (12%) on average, and by up to 1.6 eV. Finer k-points moved 16 layers' energies by at most 0.02 eV (0.3% on average). The layer is a perfect crystal with at most three molecules in its cell, on a flat face. So small a cell can space the heads unevenly, which overstates a layer's crowding. A real layer has disordered chains, domains and pinholes, and may rebuild the face, as thiolates do on Cu, Ag and Au by binding adatoms. The search started from the stated form of the head, with acidic protons free to move, so another form may be lower. No barrier to forming the layer, or to its falling apart, was calculated. The energies leave out the entropy that a gas loses on binding, and any solvent, so they don't by themselves say which density forms. ", "face": {"name": "bare Rh(111)", "made": "The slab was cut from the bulk crystal, with 4 atomic layers. The lowest 2 are held at the bulk's places. It keeps the lattice constants of r²SCAN+rVV10, and was relaxed again in each layer's own cell.", "caveat": "In r²SCAN+rVV10 this slab is slightly lower with weak magnetic moments, which are probably an artefact of the functional."}, "molecule": {"formula": "C₁₁H₂₅NS", "smiles": "SCCCCCCCCCCCN", "R": "11-aminoundecyl"}, "equation": "R–SH → RS* + ½ H₂", "notation": "* marks what is on the face, and a negative energy is downhill from the clean face and the gas. A tilt is from the face's normal, and the thickness runs from the clean face's highest atom to each molecule's highest, both other than H, and is averaged over the cell's molecules. The change of work function is that of the vacuum level over the face, against that under the slab.", "layers": [{"molecules_per_nm²": 5.36, "area_per_molecule_Å²": 18.6, "molecules_in_the_cell": 1, "k_points": "10×10", "energy_of_the_equation_per_molecule_eV": {"rev-vdW-DF2": -2.77, "r²SCAN+rVV10": -2.93, "optB88-vdW": -3.1, "BEEF-vdW": -2.31}, "energy_per_area_in_rev-vdW-DF2_eV_per_nm²": -14.9, "change_of_work_function_eV": {"rev-vdW-DF2": -2.23, "r²SCAN+rVV10": -2.19, "optB88-vdW": -2.19, "BEEF-vdW": -2.01}, "work_function_of_the_clean_slab_eV": {"rev-vdW-DF2": 5.46, "r²SCAN+rVV10": 5.25, "optB88-vdW": 5.47, "BEEF-vdW": 5.36}, "tilt_of_each_tail_degrees": [3], "thickness_Å": 17.2, "gauche_bonds_within_the_cell's_tails": 0, "each_molecule's_bonds_to_the_face_Å": ["S–Rh 2.29, S–Rh 2.29, S–Rh 2.79"], "packings_relaxed_with_the_potential": 51, "DFT's_other_packings_above_it_eV_per_molecule": [0.02, 0.09]}, {"molecules_per_nm²": 4.6, "area_per_molecule_Å²": 21.7, "molecules_in_the_cell": 2, "k_points": "5×9", "energy_of_the_equation_per_molecule_eV": {"rev-vdW-DF2": -2.85, "r²SCAN+rVV10": -3.11, "optB88-vdW": -3.17, "BEEF-vdW": -2.14}, "energy_per_area_in_rev-vdW-DF2_eV_per_nm²": -13.1, "change_of_work_function_eV": {"rev-vdW-DF2": -2.46, "r²SCAN+rVV10": -2.42, "optB88-vdW": -2.42, "BEEF-vdW": -2.25}, "work_function_of_the_clean_slab_eV": {"rev-vdW-DF2": 5.46, "r²SCAN+rVV10": 5.25, "optB88-vdW": 5.47, "BEEF-vdW": 5.36}, "tilt_of_each_tail_degrees": [39, 39], "thickness_Å": 13.9, "gauche_bonds_within_the_cell's_tails": 0, "each_molecule's_bonds_to_the_face_Å": ["S–Rh 2.30, S–Rh 2.32, S–Rh 2.92", "S–Rh 2.24, S–Rh 2.25, S–Rh 2.26"], "packings_relaxed_with_the_potential": 80, "DFT's_other_packings_above_it_eV_per_molecule": [0.01, 0.03]}, {"molecules_per_nm²": 4.02, "area_per_molecule_Å²": 24.9, "molecules_in_the_cell": 1, "k_points": "9×9", "energy_of_the_equation_per_molecule_eV": {"rev-vdW-DF2": -2.96, "r²SCAN+rVV10": -3.18, "optB88-vdW": -3.31, "BEEF-vdW": -2.29}, "energy_per_area_in_rev-vdW-DF2_eV_per_nm²": -11.9, "change_of_work_function_eV": {"rev-vdW-DF2": -2.55, "r²SCAN+rVV10": -2.51, "optB88-vdW": -2.51, "BEEF-vdW": -2.35}, "work_function_of_the_clean_slab_eV": {"rev-vdW-DF2": 5.47, "r²SCAN+rVV10": 5.24, "optB88-vdW": 5.46, "BEEF-vdW": 5.36}, "tilt_of_each_tail_degrees": [46], "thickness_Å": 12.3, "gauche_bonds_within_the_cell's_tails": 0, "each_molecule's_bonds_to_the_face_Å": ["S–Rh 2.28, S–Rh 2.29, S–Rh 2.91"], "packings_relaxed_with_the_potential": 58, "DFT's_other_packings_above_it_eV_per_molecule": [0.03, 0.04]}], "between_the_densities": {"molecules_per_nm²_with_the_lowest_energy_per_molecule": {"rev-vdW-DF2": 4.02, "r²SCAN+rVV10": 4.02, "optB88-vdW": 4.02, "BEEF-vdW": 5.36}, "one_density_is_within_0.05_eV_of_the_lowest_in_every_method": true, "energy_of_each_added_molecule_eV": {"from 4.02 to 4.60 per nm²": {"rev-vdW-DF2": -2.1, "r²SCAN+rVV10": -2.6, "optB88-vdW": -2.2, "BEEF-vdW": -1.1}, "from 4.60 to 5.36 per nm²": {"rev-vdW-DF2": -2.3, "r²SCAN+rVV10": -1.9, "optB88-vdW": -2.7, "BEEF-vdW": -3.3}}, "note": "An added molecule's energy is a small difference between two layers, which magnifies their errors several times."}, "structure_of_one_layer": {"molecules_per_nm²": 4.6, "cell_Å": [[-6.696, -6.959, 0.0], [4.018, -2.32, 0.0], [0.0, 0.0, 42.0]], "atoms_Å": ["Rh 2.68 -3.09 1.00 held", "Rh 0.00 -1.55 3.19 held", "Rh 1.34 -2.32 5.34", "Rh 2.67 -3.15 7.58", "Rh 0.00 -3.09 1.00 held", "Rh 1.34 -3.87 3.19 held", "Rh -1.33 -2.32 5.37", "Rh -0.00 -3.10 7.51", "Rh -2.68 -7.73 1.00 held", "Rh -5.36 -6.19 3.19 held", "Rh -4.02 -6.95 5.35", "Rh -2.63 -7.70 7.60", "Rh 1.34 -0.77 1.00 held", "Rh 2.68 -1.55 3.19 held", "Rh 0.01 -0.00 5.37", "Rh 1.32 -0.77 7.58", "Rh -1.34 -5.41 1.00 held", "Rh 0.00 -6.19 3.19 held", "Rh -2.68 -4.63 5.35", "Rh -1.36 -5.41 7.64", "Rh -4.02 -5.41 1.00 held", "Rh -2.68 -6.19 3.19 held", "Rh -1.34 -6.95 5.39", "Rh -4.04 -5.39 7.50", "Rh -2.68 -3.09 1.00 held", "Rh -1.34 -3.87 3.19 held", "Rh 0.01 -4.64 5.37", "Rh -2.69 -3.10 7.62", "S -1.87 -4.14 9.50", "C -3.18 -5.01 10.49", "C -3.75 -4.17 11.62", "C -4.75 -5.00 12.44", "C -5.39 -4.27 13.62", "C -6.35 -5.16 14.42", "C -6.97 -4.46 15.62", "C -7.93 -5.36 16.41", "C -8.55 -4.66 17.62", "C -9.52 -5.55 18.40", "C -10.14 -4.84 19.62", "C -11.16 -5.71 20.36", "N -11.86 -5.06 21.48", "H -2.68 -5.92 10.87", "H -3.99 -5.34 9.80", "H -2.94 -3.80 12.27", "H -4.25 -3.28 11.19", "H -5.54 -5.38 11.76", "H -4.23 -5.90 12.83", "H -4.59 -3.89 14.29", "H -5.93 -3.37 13.25", "H -7.15 -5.52 13.75", "H -5.80 -6.06 14.76", "H -7.51 -3.55 15.29", "H -6.17 -4.10 16.30", "H -7.40 -6.27 16.74", "H -8.74 -5.71 15.74", "H -7.75 -4.32 18.30", "H -9.08 -3.75 17.29", "H -9.00 -6.47 18.73", "H -10.34 -5.88 17.73", "H -10.63 -3.91 19.28", "H -9.33 -4.53 20.31", "H -10.68 -6.62 20.75", "H -11.93 -6.05 19.64", "H -11.22 -4.91 22.26", "H -12.22 -4.14 21.20", "S -4.01 -8.54 9.18", "C -4.23 -8.64 11.00", "C -5.56 -9.28 11.39", "C -5.82 -9.04 12.88", "C -7.16 -9.59 13.38", "C -7.41 -9.26 14.85", "C -8.74 -9.77 15.38", "C -8.98 -9.41 16.84", "C -10.31 -9.94 17.39", "C -10.55 -9.58 18.86", "C -11.84 -10.18 19.40", "C -12.10 -9.85 20.87", "N -13.31 -10.54 21.35", "H -4.16 -7.60 11.36", "H -3.37 -9.21 11.39", "H -6.37 -8.84 10.78", "H -5.55 -10.35 11.15", "H -5.00 -9.49 13.48", "H -5.79 -7.95 13.09", "H -7.98 -9.18 12.75", "H -7.19 -10.69 13.23", "H -6.58 -9.67 15.46", "H -7.36 -8.16 14.98", "H -8.78 -10.87 15.26", "H -9.57 -9.37 14.76", "H -8.95 -8.31 16.96", "H -8.15 -9.80 17.46", "H -11.14 -9.55 16.78", "H -10.33 -11.04 17.27", "H -10.57 -8.48 18.98", "H -9.70 -9.94 19.47", "H -11.80 -11.28 19.30", "H -12.71 -9.84 18.80", "H -12.26 -8.76 20.98", "H -11.19 -10.10 21.46", "H -13.14 -11.55 21.36", "H -13.51 -10.27 22.32"]}, "run_times": ["rev-vdW-DF2 relaxation of a molecule in VASP, with the learned potential PET-MAD-S choosing the steps, 3 runs (38 atoms): 354 to 620 s each on 32 vCPUs (AMD EPYC, Intel Xeon).", "single points of a molecule in VASP, in rev-vdW-DF2, optB88-vdW, BEEF-vdW (38 atoms): 423 s on 32 vCPUs (AMD EPYC).", "single points of a molecule in VASP, in r²SCAN+rVV10 (38 atoms): 360 s on 32 vCPUs (AMD EPYC).", "rev-vdW-DF2 relaxation of a molecule in VASP, with the learned potential PET-MAD-S choosing the steps (2 atoms): 160 s on 8 vCPUs (AMD EPYC).", "single points of a molecule in VASP, in rev-vdW-DF2, optB88-vdW, BEEF-vdW (2 atoms): 206 s on 8 vCPUs (AMD EPYC).", "single points of a molecule in VASP, in r²SCAN+rVV10 (2 atoms): 183 s on 8 vCPUs (AMD EPYC).", "search over packings with the learned potential PET-MAD-S and D3, 2 runs (49 to 53 atoms): 229 to 245 s each on 16 vCPUs (AMD EPYC).", "rev-vdW-DF2 relaxation in VASP, with the learned potential PET-MAD-S choosing the steps, 10 runs (12 to 49 atoms): 943 to 4,140 s each on 16 vCPUs (AMD EPYC, Intel Xeon).", "single points in VASP, in rev-vdW-DF2, optB88-vdW, BEEF-vdW, 5 runs (12 to 49 atoms): 2,580 to 6,991 s each on 16 vCPUs (AMD EPYC, Intel Xeon).", "single points in VASP, in r²SCAN+rVV10, 6 runs (12 to 102 atoms): 2,132 to 14,069 s each on 32 vCPUs (AMD EPYC).", "single points in VASP, in rev-vdW-DF2, with spin (49 atoms): 1,586 s on 16 vCPUs (AMD EPYC).", "search over packings with the learned potential PET-MAD-S and D3 (102 atoms): 412 s on 32 vCPUs (Intel Xeon).", "rev-vdW-DF2 relaxation in VASP, with the learned potential PET-MAD-S choosing the steps, 6 runs (53 to 102 atoms): 858 to 4,116 s each on 32 vCPUs (AMD EPYC, Intel Xeon).", "single points in VASP, in rev-vdW-DF2, optB88-vdW, BEEF-vdW, 3 runs (53 to 102 atoms): 1,774 to 6,476 s each on 32 vCPUs (AMD EPYC).", "single points in VASP, in rev-vdW-DF2, with spin, 2 runs (53 to 102 atoms): 1,115 to 2,488 s each on 32 vCPUs (Intel Xeon)."]}